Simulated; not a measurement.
{"formula": "PdSnS3", "space_group": "C2/m", "property": "infrared spectrum", "method": {"name": "r²SCAN+rVV10, from the harmonic vibrations at Γ and the Born charges, with the response to a field in r²SCAN", "program": "dft", "known_error": "In our tests of r²SCAN on 200 measured infrared and Raman lines of 41 crystals, half of the frequencies were within 1.6% and nine in ten within 7%, soft ones worst, but no intensity was compared with a measurement."}, "notes": ["By symmetry, the optical modes are 10Ag + 5Bg, seen in Raman spectra alone; and 4Au + 8Bu, seen in infrared spectra alone.", "Only a few kinds of bond are examined in naming a mode's motion, so it may also stretch others.", "The lines are at their harmonic, transverse frequencies. Stability away from Γ wasn't calculated. Intensities are areas, averaged over directions and for a mole of the formula as it's written. A relative one has the largest as 100, and is null where symmetry forbids the line. Brackets give the direction of the field that is absorbed. Only the main shares of the kinetic energy are given.", "The values leave out spin–orbit coupling.", "The remaining notes are on the crystal's structure and ground state.", "The gap in r²SCAN+rVV10 is typically 20 to 30% too narrow, by our tests."], "values": {"infrared_active_lines": 12, "strongest_line_cm-1": 307, "its_intensity_km_per_mol": 338, "total_intensity_km_per_mol": 791, "highest_polar_longitudinal_frequency_cm-1": 386, "lines": [{"frequency_cm-1": 38, "symmetry": "Ag", "relative_intensity": null, "raman_active": true, "kinetic_energy": "Sn 68%, S 29%"}, {"frequency_cm-1": 46, "symmetry": "Bg", "relative_intensity": null, "raman_active": true, "kinetic_energy": "Pd 61%, S 32%"}, {"frequency_cm-1": 48, "symmetry": "Ag", "relative_intensity": null, "raman_active": true, "kinetic_energy": "Pd 55%, S 42%"}, {"frequency_cm-1": 57, "symmetry": "Ag", "relative_intensity": null, "raman_active": true, "kinetic_energy": "Pd 47%, Sn 32%, S 21%"}, {"frequency_cm-1": 58, "symmetry": "Bg", "relative_intensity": null, "raman_active": true, "kinetic_energy": "Sn 75%, S 19%"}, {"frequency_cm-1": 68, "symmetry": "Au (∥ b)", "relative_intensity": 0, "raman_active": false, "kinetic_energy": "Sn 44%, Pd 33%, S 23%"}, {"frequency_cm-1": 96, "symmetry": "Bu (⊥ b)", "relative_intensity": 1, "raman_active": false, "kinetic_energy": "S 74%, Pd 25%"}, {"frequency_cm-1": 105, "symmetry": "Bu (⊥ b)", "relative_intensity": 3, "raman_active": false, "kinetic_energy": "Sn 36%, S 33%, Pd 31%"}, {"frequency_cm-1": 113, "symmetry": "Ag", "relative_intensity": null, "raman_active": true, "kinetic_energy": "Pd 45%, Sn 37%, S 17%"}, {"frequency_cm-1": 122, "symmetry": "Bu (⊥ b)", "relative_intensity": 6, "raman_active": false, "kinetic_energy": "Sn 37%, Pd 37%, S 25%"}, {"frequency_cm-1": 136, "symmetry": "Ag", "relative_intensity": null, "raman_active": true, "kinetic_energy": "S 90%"}, {"frequency_cm-1": 266, "symmetry": "Bu (⊥ b)", "relative_intensity": 0, "raman_active": false, "kinetic_energy": "S 77%, Pd 22%"}, {"frequency_cm-1": 268, "symmetry": "Ag", "relative_intensity": null, "raman_active": true, "kinetic_energy": "S 55%, Pd 29%, Sn 16%", "motion": "stretches Pd–S"}, {"frequency_cm-1": 272, "symmetry": "Au (∥ b)", "relative_intensity": 2, "raman_active": false, "kinetic_energy": "S 99%", "motion": "stretches Pd–S"}, {"frequency_cm-1": 273, "symmetry": "Bg", "relative_intensity": null, "raman_active": true, "kinetic_energy": "S 98%", "motion": "stretches Pd–S"}, {"frequency_cm-1": 286, "symmetry": "Bu (⊥ b)", "relative_intensity": 5, "raman_active": false, "kinetic_energy": "S 86%"}, {"frequency_cm-1": 291, "symmetry": "Ag", "relative_intensity": null, "raman_active": true, "kinetic_energy": "S 94%"}, {"frequency_cm-1": 307, "symmetry": "Au (∥ b)", "relative_intensity": 100, "raman_active": false, "kinetic_energy": "S 67%, Pd 30%", "motion": "stretches Pd–S"}, {"frequency_cm-1": 309, "symmetry": "Bg", "relative_intensity": null, "raman_active": true, "kinetic_energy": "S 68%, Pd 32%", "motion": "stretches Pd–S"}, {"frequency_cm-1": 337, "symmetry": "Bu (⊥ b)", "relative_intensity": 3, "raman_active": false, "kinetic_energy": "S 86%", "motion": "stretches Pd–S and Sn–S"}, {"frequency_cm-1": 341, "symmetry": "Au (∥ b)", "relative_intensity": 46, "raman_active": false, "kinetic_energy": "S 81%, Sn 16%", "motion": "stretches Sn–S"}, {"frequency_cm-1": 342, "symmetry": "Bg", "relative_intensity": null, "raman_active": true, "kinetic_energy": "S 82%, Sn 18%", "motion": "stretches Sn–S"}, {"frequency_cm-1": 348, "symmetry": "Ag", "relative_intensity": null, "raman_active": true, "kinetic_energy": "S 85%", "motion": "stretches Sn–S"}, {"frequency_cm-1": 354, "symmetry": "Ag", "relative_intensity": null, "raman_active": true, "kinetic_energy": "S 88%", "motion": "stretches Sn–S"}, {"frequency_cm-1": 362, "symmetry": "Bu (⊥ b)", "relative_intensity": 50, "raman_active": false, "kinetic_energy": "S 74%, Sn 25%", "motion": "stretches Sn–S"}, {"frequency_cm-1": 380, "symmetry": "Bu (⊥ b)", "relative_intensity": 17, "raman_active": false, "kinetic_energy": "S 84%, Sn 15%", "motion": "stretches Sn–S"}, {"frequency_cm-1": 387, "symmetry": "Ag", "relative_intensity": null, "raman_active": true, "kinetic_energy": "S 78%, Sn 21%", "motion": "stretches Sn–S"}]}, "structure": {"cell": {"a": 14.735, "b": 3.595, "c": 9.247, "beta": 107.76}, "sites": [["Pd", "4i", 0.1193, 0, 0.4732], ["Sn", "4i", 0.4127, 0, 0.1864], ["S", "4i", 0.1324, 0, 0.9915], ["S", "4i", 0.3184, 0, 0.3606], ["S", "4i", 0.4154, 0, 0.6992]], "relaxed_in": "r²SCAN+rVV10", "starting_structure": "a guess, made by putting other elements into another crystal's structure, and relaxing or resizing it with learned potentials"}, "ground_state": {"method": "r²SCAN+rVV10", "program": "dft", "energy_above_hull_meV_per_atom": 88, "magnetic_order": "none"}, "notes_on_the_results": {"notes": ["The Born charges, as means over directions and each element's atoms, are 0.75 for Pd, 2.87 for Sn and −1.21 for S. A line's dipole needn't follow from the mean Born charges, since their principal values run from −0.12 to 2.39 for Pd, from 2.31 to 3.30 for Sn and from −2.75 to −0.32 for S."]}, "run_times": {"this_property": ["r²SCAN+rVV10 finite-difference Γ-point phonons with their ground state (10 atoms, 60 k-points): 27 s on 16 vCPUs (AMD EPYC).", "r²SCAN DFPT permittivity and Born charges with their ground state (10 atoms, 60 k-points, further k-points of its own for the field's response): 31 s on 16 vCPUs (Intel Xeon).", "Together these used 15 vCPU-minutes."]}}